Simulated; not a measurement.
{"reaction": "PtF6 + AlH3 → PtHF5 + AlH2F", "what": "Exchange of ligands in the gas: F on Pt changes places with H on the Al of AlH3.", "about": "One reaction of two uncharged molecules in the gas. The first is a precursor for atomic layer or chemical vapour deposition, a fragment of one or the product of its earlier exchanges, and the other a co-reactant, etchant, by-product or radical that it may meet. Such reactions run where doses overlap, and are only analogues of those on a surface. The reaction was listed by rule, so the same pair may react faster in another way, and its molecules may never have been made. Each is taken as a monomer, though some, such as BH3 and many of Al's, dimerise. Formulas show which atoms are joined, and no multiple bonds.", "method": {"program": "PySCF 2.15.1, in Gaussian basis sets with density fitting. Elements beyond Kr have scalar-relativistic core potentials, and lighter ones no relativity.", "search": "The learned potential OrbMol-v2 searched each molecule's shapes, conformers and spins. It sought the path from random guesses with the bonds half made, and by drawing the free molecules together, and followed each saddle down on both sides. Isomers of one complex are taken to interconvert freely.", "structures": "The lowest few forms of each molecule and the lowest path's saddles were relaxed in ωB97X-D3(BJ), in def2-TZVP with def2-SVP on C and H. So were that path's intermediates, and the reactants' complex and the deepest one where the potential binds them by over 34 kJ/mol, in one whole spin. That functional also gave the harmonic vibrations (by finite differences), the dipoles, the Mayer bond orders and the Hirshfeld charges, whose free atoms are spherical, spin-restricted Hartree–Fock ones.", "energies": "Single points on those structures in def2-TZVPD, with no counterpoise correction. ωB97M-V is the main method, and each molecule has the spin that is lowest in it. Open shells are unrestricted, and so is a singlet saddle, pair's complex or molecule with a partly filled d shell, where ωB97X-D3(BJ) finds that lower. Those states were tested for stability only in that functional, from which the others start. The d⁰ molecules of Cr, Ru and Os were tested too, unless a doubt says otherwise, but are taken as open shells only where all four functionals prefer that by 8 kJ/mol or more, since exact exchange favours it. Other singlet molecules are restricted and untested. r²SCAN has no exact exchange, and usually puts barriers too low. Spin–orbit coupling is left out, but for the levels of free O, OH and halogen atoms, which are from separate first-order PBE0 runs in our DFT code.", "CCSD(T)": "On restricted Hartree–Fock orbitals with a frozen core, in def2-TZVPP, plus MP2's change on going to def2-QZVPP. It isn't extrapolated to a complete basis. Transition metals' outer s and p shells, and the d shells of Ga to Br and In to I, are correlated in these valence bases with no counterpoise correction, which overbinds their saddles and complexes (by up to 26 kJ/mol, or 39%, in a few tests in MP2).", "thermal_terms": "Ideal gases at 1 bar, of rigid rotors with unscaled harmonic vibrations, each in one conformer. The entropy of modes under about 100 cm⁻¹ is damped by Grimme's formula. All the methods share these terms."}, "known_errors": ["Against measurements on small molecules, ωB97M-V missed three of our five marks. Its reaction enthalpies are off by 7 kJ/mol on average (8%) in 27 cases with no transition metal, which passed, and by 20 (24%) in 14 with one, which missed. Its 16 rates of abstraction are off threefold on average, which passed. Its 12 other rates are off twentyfold, and their changes between like cases by 106%, which missed. The worst are its only two of transition metals: Ti(NMe2)4 with NH3 is ten million times too slow, for no known reason, and Fe(CO)4 with H2, which changes spin, 20,000 times too fast. Its 20 activation energies are off by 7 kJ/mol (42%), which missed. In that order CCSD(T), which lacks that Ti case, is off by 6%, 16%, elevenfold, eightfold and 21%. Four more cases have no calculated rate. Nearly all the rates are of silanes and germanes, and none is of Mo, W, Ru, Rh or Ir, nor of an exchange between centres, a silylation, an addition to an oxo or a transfer of O.", "In 47 random cases with a rate, most of them small, a separate search from other random starts gave one over ten times higher in 1 (2%), by 300,000 times, and over ten times lower in 2.", "DFT refines only the potential's lowest saddle for a stage, unless that fails. "], "molecules": {"PtF6": {"spin": "triplet", "other_spins_over_it_kJ_mol": {"singlet, as one determinant that mixes spins (⟨S²⟩ is 1.00 in ωB97M-V), so the pure spin's gap can be twice this": {"ωB97M-V": 18.5, "PW6B95-D3(BJ)": 15.6, "PBE0-D3(BJ)": 16.4, "r²SCAN-D4": 15.9}}, "reacting_bonds": ["Pt–F 1.82 Å, order 0.93"], "charges_e": ["Pt +1.05"], "dipole_D": 0.0, "symmetry_number": 24}, "AlH3": {"spin": "singlet", "reacting_bonds": ["Al–H 1.59 Å, order 0.95"], "charges_e": ["Al +0.49"], "dipole_D": 0.0, "symmetry_number": 6}, "PtHF5": {"spin": "triplet", "other_spins_over_it_kJ_mol": {"singlet, as one determinant that mixes spins (⟨S²⟩ is 1.00 in ωB97M-V), so the pure spin's gap can be twice this": {"ωB97M-V": 7.3, "PW6B95-D3(BJ)": 27.7, "PBE0-D3(BJ)": 31.5, "r²SCAN-D4": 69.2}}, "reacting_bonds": ["Pt–H 1.54 Å, order 0.87"], "charges_e": ["Pt +0.90"], "dipole_D": 2.25, "symmetry_number": 1}, "AlH2F": {"spin": "singlet", "reacting_bonds": ["Al–F 1.66 Å, order 1.08"], "charges_e": ["Al +0.61"], "dipole_D": 1.37, "symmetry_number": 2}}, "reaction_enthalpy_at_298_K_kJ_mol": {"ωB97M-V": -298.1, "PW6B95-D3(BJ)": -289.2, "PBE0-D3(BJ)": -281.9, "r²SCAN-D4": -262.9, "CCSD(T)": -280.8, "range": "35.2 kJ/mol, 12% of their mean size", "signs": "agree"}, "of_which_zero_point_kJ_mol": 4.0, "reaction_entropy_at_298_K_J_mol_K": 54.0, "ωB97M-V_reaction_free_energy_at_1_bar_kJ_mol": {"100 °C": -318.1, "200 °C": -323.3, "300 °C": -328.4, "400 °C": -333.5}, "paths": [{"whole_spin": "triplet", "tries": 240, "path": "None was found, which doesn't show that the reaction is slow.", "lowest_complexes_found": [{"what": "the products' complex", "enthalpy_over_the_free_reactants_at_298_K_kJ_mol": {"ωB97M-V": -705.1, "PW6B95-D3(BJ)": -682.0, "PBE0-D3(BJ)": -666.8, "r²SCAN-D4": -627.5, "range": "77.6 kJ/mol, 12% of their mean size", "signs": "agree"}, "entropy_at_298_K_J_mol_K": -112.7, "parting": ["Pt–F 3.99 Å, order 0.00", "Al–H 4.26 Å, order 0.00"], "forming": ["Pt–H 1.51 Å, order 0.91", "Al–F 1.65 Å, order 1.12"], "other_bonds_between_the_two": ["F–Al 1.92 Å, order 0.49", "F–Al 1.75 Å, order 0.79"], "charge_on_the_first_reactants_atoms_e": -0.48, "spin_on_them": 1.05}, {"what": "the reactants' complex", "enthalpy_over_the_free_reactants_at_298_K_kJ_mol": {"ωB97M-V": -352.9, "PW6B95-D3(BJ)": -336.6, "PBE0-D3(BJ)": -325.1, "r²SCAN-D4": -296.8, "range": "56.1 kJ/mol, 17% of their mean size", "signs": "agree"}, "entropy_at_298_K_J_mol_K": -116.4, "parting": ["Pt–F 2.02 Å, order 0.40", "Al–H 1.67 Å, order 0.69"], "forming": ["Pt–H 3.94 Å, order 0.00", "Al–F 1.84 Å, order 0.61"], "other_bonds_between_the_two": ["F–Al 1.90 Å, order 0.52"], "charge_on_the_first_reactants_atoms_e": -0.17, "spin_on_them": 1.04}]}], "doubts": ["An open 5d shell has strong spin–orbit coupling, which is left out, and can move these energies by tens of kJ/mol.", "Some of these results are doubtful; see the notes after them."], "notes_on_the_results": {"doubts": ["CCSD(T) is unsure for PtHF5, whose T1 diagnostic is 0.069.", "In ωB97X-D3(BJ) PtHF5 has a singlet form at least 264 kJ/mol lower, in which a new F–H bond has formed, so it may not last.", "At 100 °C and 1 bar a complex's free energy in ωB97M-V is 344 kJ/mol under both the free reactants' and the products'. So once collisions have cooled it the pair can be held there."]}, "run_times": ["search over shapes, conformers and spins, with the learned potential OrbMol-v2, 4 runs (4 to 7 atoms): 10 to 32 s each on 4 vCPUs (AMD EPYC, Intel Xeon).", "ωB97X-D3(BJ) relaxations and vibrations, and single points in four functionals, in PySCF, 2 runs (7 atoms): 4,288 to 4,591 s each on 16 vCPUs (AMD EPYC).", "ωB97X-D3(BJ) relaxations and vibrations, and single points in four functionals, in PySCF, 2 runs (4 atoms): 15 to 22 s each on 4 vCPUs (AMD EPYC).", "search for a reaction's path, with the learned potential OrbMol-v2, 2 runs (11 atoms): 371 to 527 s each on 16 vCPUs (AMD EPYC).", "ωB97X-D3(BJ) relaxation of a complex, its vibrations, and single points in four functionals, in PySCF, 2 runs (11 atoms): 2,250 to 2,337 s each on 8 vCPUs (AMD EPYC, Intel Xeon).", "CCSD(T) in a triple-zeta basis, and MP2 in that and a quadruple-zeta one, in PySCF, 2 runs (7 atoms): 3,444 to 5,432 s each on 16 vCPUs (AMD EPYC).", "CCSD(T) in a triple-zeta basis, and MP2 in that and a quadruple-zeta one, in PySCF, 2 runs (4 atoms): 7 to 49 s each on 4 vCPUs (AMD EPYC)."]}